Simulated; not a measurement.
{"formula": "CaAu2F8", "space_group": "P4/mcc", "property": "effective masses", "method": {"name": "r²SCAN without spin–orbit coupling or phonons, as the bare bands' conductivity masses, averaged over each edge's carriers at 300 K", "program": "The DFT code and BoltzTraP2 26.3.1"}, "notes": ["A carrier's mass is the harmonic mean over directions.", "The distance to the next band is the least at one k-point, among the states within 0.1 eV of the edge.", "Spin–orbit coupling on its heavy atoms can change the masses markedly.", "Spin–orbit coupling splits a degenerate valence top, and can make the holes' density-of-states mass lighter.", "The remaining notes are on the crystal's structure and ground state.", "In our tests on compounds of Rh, Ir, Pd, Pt or Au with oxygen or a halogen, the gap in r²SCAN was typically 30 to 50% narrower than HSE06's, which may itself be too wide."], "caution": "Some of these results are doubtful; see the notes after them.", "structure": {"cell": {"a": 5.806, "c": 10.513}, "sites": [["Ca", "2a", 0, 0, 0.25], ["Au", "4e", 0, 0.5, 0], ["F", "16n", 0.1417, 0.3072, 0.1278]], "relaxed_in": "r²SCAN", "starting_structure": "a guess, made by putting other elements into another crystal's structure, and relaxing or resizing it with learned potentials"}, "values": {"electron_mass_mₑ": 2.3, "electron_masses_by_direction_mₑ": {"in the ab plane": 3.8, "along c": 1.3}, "electron_density_of_states_mass_mₑ": 2.4, "effective_density_of_conduction_states_at_300_K_per_cm3": 9.4e+19, "conduction_bottom_at": "M", "distance_to_the_next_conduction_band_eV": 0.06, "hole_mass_mₑ": 3.8, "hole_masses_by_direction_mₑ": {"in the ab plane": 4.0, "along c": 3.4}, "hole_density_of_states_mass_mₑ": 6.4, "effective_density_of_valence_states_at_300_K_per_cm3": 4e+20, "valence_top_at": "M", "distance_to_the_next_valence_band_eV": 0.0}, "ground_state": {"method": "r²SCAN", "program": "dft", "energy_above_hull_meV_per_atom": 0, "magnetic_order": "none"}, "notes_on_the_results": {"notes": ["Two bands meet at the valence top, to within 5 meV."], "on_the_method": {"known_error": "We have no test on bands as narrow as its holes', whose masses depend strongly on the functional, and whose real carriers often hop as small polarons."}}, "run_times": {"this_property": ["r²SCAN single point with band energies, 2 runs (22 atoms, 36 k-points): 20 s (bands at 24 k-points) and 20 s (bands at 13 k-points) on 4 vCPUs (AMD EPYC).", "r²SCAN single point with band energies, 4 runs (22 atoms, 36 k-points): from 21 s (bands at 125 k-points) to 30 s (bands at 320 k-points) on 16 vCPUs (AMD EPYC), summing to 1.7 min.", "BoltzTraP2, band interpolation and Boltzmann transport (22 atoms, 10 bands, 267 irreducible k-points): 10 s on 4 vCPUs (Intel Xeon).", "Together these used 31 vCPU-minutes."]}}